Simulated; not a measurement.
{"property": "nucleation of a metal on a surface: a small cluster, flat against heaped", "metal": "W", "atoms": 6, "substrate": "Cu(100)", "series": ["W clusters on Cu(100), by the number of atoms", "Clusters of 6 atoms on Cu(100), by the metal", "Clusters of 6 W atoms, by the substrate"], "slab": "The slab was cut from the bulk crystal, and its lowest 32 atoms are held. Its cell has 80 atoms.", "method": "Plane-wave PAW DFT, with a dipole correction, a 3×3 k-mesh and 0.15 eV of Gaussian smearing, from which the energies are extrapolated to none. r²SCAN+rVV10 (cutoff 450 eV) chose the structures. RPBE (420 eV) and PBEsol (420 eV) relaxed those again wherever they give a value, with no wider search. Each of these has its own lattice constant. In the DFT code each final energy had a search for lower electronic states with collinear spins, which doesn't try every magnetic order. There is no spin–orbit, zero-point or thermal term, and no vibrations were calculated. The free atom is in each method's lowest state, which needn't be the real atom's.", "search": "The learned potentials PET-MAD-S v1.6.0 and PET-OMat-S v1.0.0 (with D3) relaxed 200 random, grown and altered starts, and any that split or came within 4.3 Å of its periodic image was dropped. r²SCAN+rVV10 at 450 eV on a 2×2 k-mesh shifted off Γ began to relax 15 of their low structures, and went on with 4, of which 3 had the full settings. A potential also chose some of the relaxations' steps, but every structure here ends on DFT's own forces (at most 0.06 eV/Å, or 0.08 in the other relaxed methods).", "definitions": "A cluster is heaped if an atom sits on top of others, or stands over 1.2 Å above one and clearly further from the slab, so an upright one counts. Any other is called flat, and can be tilted, puckered or even three-dimensional. Either may be a saddle. One under which a bond of the slab has parted counts apart, as reacted. Reactions, alloying and defects weren't searched for. But for their difference, the energies are of the lower of flat and heaped, and a positive binding is a gain.", "known_errors": "This method missed our own marks against measurements. In r²SCAN+rVV10, dimers' binding on metals had a median error of 47% (0.09 eV; always guessing the measured median gives 34%), too strong in 6 of 14, with the right sign in 10 of 11 changes over 0.1 eV. Lone atoms' binding, nearly all on metals, had a median error of 26% (0.53 eV; always guessing the measured median gives 15%), too strong in 21 of 26, with the right sign in 48 of 62 changes over 0.1 eV. Whether the flat cluster of six is the lower gave the observed wetting in 50 of 59 pairs, and wrongly said 'wets' in 9 and 'does not wet' in 0, while guessing that metals alone are wetted gets 50. No nitride, silica or passivated face was among these. A search of twice the effort from another seed, on 25 random pairs of this sort, ended over 0.1 eV lower for 8 of 129 structures and as much higher for 1 (by at most 1.2 eV, or 11% of that one's binding against free atoms). It found 6 forms that the first hadn't, and missed 3. With a denser mesh (and a metal one layer thicker) or a wider sheet, the binding per atom of 12 clusters of four against free atoms moved by at most 0.09 eV (2%). Heaped less flat moved by at most 0.11 eV (10% of its mean size), but for one case whose new search missed the lowest heap, by 2.0 eV.", "doubts": ["Some of these results are doubtful; see the notes after them."], "energies_eV": {"heaped less flat, for the whole cluster (positive if flat is lower)": {"r²SCAN+rVV10": 0.29, "RPBE": -0.25, "PBEsol": 0.22}, "binding per atom, against lone adatoms": {"r²SCAN+rVV10": 2.47, "RPBE": 2.53, "PBEsol": 2.75}, "binding of the last atom, against a lone adatom": {"r²SCAN+rVV10": 2.78, "RPBE": 2.8, "PBEsol": 3.08}, "energy per atom over the bulk metal": {"r²SCAN+rVV10": 2.35, "RPBE": 2.15, "PBEsol": 2.24}, "binding per atom, against free atoms": {"r²SCAN+rVV10": 6.0, "RPBE": 5.51, "PBEsol": 6.9}, "binding against two clusters, of 4 and 2 atoms": {"r²SCAN+rVV10": 2.38, "RPBE": 2.46, "PBEsol": 2.41}, "binding against two clusters, of 3 and 3 atoms": {"r²SCAN+rVV10": 2.84, "RPBE": 2.86, "PBEsol": 2.91}}, "agreement_on_the_sign": {"heaped less flat, for the whole cluster (positive if flat is lower)": "the methods disagree", "binding per atom, against lone adatoms": "all 3 methods agree"}, "reacted_over_the_lowest_intact_in_r²SCAN+rVV10_eV": -2.12, "structures_in_r²SCAN+rVV10": {"surface_cell_ang": [[10.07, 0.0], [0.0, 10.07]], "flat": {"shape": "planar", "raised_atoms": 0, "distances_between_neighbours_ang": [2.29, 2.29, 2.45, 2.47, 2.47, 2.55, 2.55, 2.89, 2.89], "each_atom's_nearest_in_the_slab_ang": ["Cu 2.58, Cu 2.58, Cu 2.91, Cu 2.91", "Cu 2.55, Cu 2.62, Cu 2.77, Cu 2.80", "Cu 2.54, Cu 2.63, Cu 2.64, Cu 2.75", "Cu 2.55, Cu 2.62, Cu 2.77, Cu 2.80", "Cu 2.54, Cu 2.63, Cu 2.64, Cu 2.75", "Cu 2.55, Cu 2.55"], "heights_over_the_clean_slab's_highest_atom_but_H_ang": [2.02, 1.99, 1.95, 1.99, 1.95, 2.01], "largest_move_of_a_slab_atom_but_H_ang": 0.12, "bader_charge_e": 0.89, "atoms'_Hirshfeld_moments_muB": [-0.2, 0.1, 0.0, 0.1, 0.0, 0.2], "moment_of_the_cell_muB": 0.2, "work_function_eV": 4.14, "binding_within_the_cluster_lifted_off_and_frozen_eV": 20.74, "binding_of_that_frozen_cluster_to_the_slab_eV": 15.26, "distance_to_its_periodic_image_ang": 5.1, "atoms_from_its_middle_ang": ["W 0.77 0.00 0.04", "W -0.92 2.35 0.00", "W 1.37 2.48 -0.03", "W -0.92 -2.35 0.00", "W 1.37 -2.48 -0.03", "W -1.68 0.00 0.02"], "nearest_slab_atoms_ang": ["Cu 2.58 1.23 -1.89", "Cu 2.58 -1.23 -1.89", "Cu 0.02 1.25 -2.09", "Cu 0.02 -1.25 -2.09", "Cu -2.53 -1.30 -1.99", "Cu -2.53 1.30 -1.99", "Cu 0.10 -3.81 -1.92", "Cu 0.10 3.81 -1.92", "Cu 2.63 -3.78 -1.94", "Cu 2.63 3.78 -1.94", "Cu -2.41 -3.79 -1.88", "Cu -2.41 3.79 -1.88"]}, "heaped": {"shape": "three-dimensional", "raised_atoms": 2, "distances_between_neighbours_ang": [2.38, 2.41, 2.41, 2.41, 2.41, 2.51, 2.51, 2.59, 2.79, 2.79, 2.96], "each_atom's_nearest_in_the_slab_ang": ["Cu 2.53, Cu 2.54, Cu 2.61, Cu 2.65", "Cu 2.59, Cu 2.64, Cu 2.65, Cu 2.67", "Cu 2.59, Cu 2.64, Cu 2.65, Cu 2.67", "Cu 3.74", "Cu 2.53, Cu 2.54, Cu 2.61, Cu 2.65", "Cu 3.32"], "heights_over_the_clean_slab's_highest_atom_but_H_ang": [1.83, 1.93, 1.93, 3.79, 1.83, 3.43], "largest_move_of_a_slab_atom_but_H_ang": 0.16, "bader_charge_e": 1.1, "atoms'_Hirshfeld_moments_muB": [0.0, 0.0, 0.0, 0.0, 0.0, 0.0], "moment_of_the_cell_muB": 0.0, "work_function_eV": 3.71, "binding_within_the_cluster_lifted_off_and_frozen_eV": 23.13, "binding_of_that_frozen_cluster_to_the_slab_eV": 12.58, "distance_to_its_periodic_image_ang": 6.9, "atoms_from_its_middle_ang": ["W -0.85 1.48 -0.63", "W 1.55 -1.30 -0.53", "W 1.55 1.30 -0.53", "W 0.47 0.00 1.33", "W -0.85 -1.48 -0.62", "W -1.87 0.00 0.97"], "nearest_slab_atoms_ang": ["Cu -2.20 2.60 -2.46", "Cu -2.20 -2.60 -2.46", "Cu 0.42 2.64 -2.49", "Cu 0.42 -2.65 -2.49", "Cu 0.34 0.00 -2.41", "Cu -2.24 0.00 -2.32", "Cu 2.93 2.54 -2.42", "Cu 2.93 -2.55 -2.41", "Cu 2.96 0.00 -2.39"]}, "reacted": {"shape": "three-dimensional", "distances_between_neighbours_ang": [2.42, 2.43, 2.44, 2.45, 2.49, 2.51, 2.55, 2.63, 2.64, 2.78, 2.91, 3.03], "each_atom's_nearest_in_the_slab_ang": ["Cu 2.50, Cu 2.59, Cu 2.60, Cu 2.65, Cu 2.71, Cu 2.72", "Cu 2.56, Cu 2.61, Cu 2.65, Cu 2.90", "Cu 2.54, Cu 2.55, Cu 2.65, Cu 2.88", "Cu 2.61, Cu 2.68", "Cu 2.54, Cu 2.55, Cu 2.58, Cu 2.67, Cu 2.69, Cu 2.72", "Cu 2.55"], "heights_over_the_clean_slab's_highest_atom_but_H_ang": [0.36, 1.97, 1.86, 2.07, 0.34, 3.39], "slab_bonds_parted": {"Cu–Cu": 11}, "largest_move_of_a_slab_atom_but_H_ang": 2.84, "bader_charge_e": 1.55, "atoms'_Hirshfeld_moments_muB": [0.0, 0.0, 0.0, 0.0, 0.0, 0.0], "moment_of_the_cell_muB": 0.0, "work_function_eV": 3.78, "distance_to_its_periodic_image_ang": 6.6, "atoms_from_its_middle_ang": ["W 0.75 -0.37 -1.31", "W -0.74 -1.65 0.31", "W 1.92 1.17 0.20", "W -0.72 1.25 0.40", "W -1.87 -0.16 -1.32", "W 0.66 -0.24 1.72"], "nearest_slab_atoms_ang": ["Cu 2.17 -1.70 0.27", "Cu 3.21 2.30 -1.67", "Cu -4.40 -0.26 -1.61", "Cu -3.35 -1.63 0.15", "Cu 0.62 2.36 -1.64", "Cu -1.93 -2.86 -1.61", "Cu -1.90 2.40 -1.62", "Cu 3.33 -0.28 -1.51", "Cu 0.69 -2.96 -1.50", "Cu 1.93 -1.53 -3.38", "Cu -0.59 0.98 -3.37", "Cu -3.12 1.01 -3.40", "Cu -0.60 -1.52 -3.35", "Cu 1.93 0.97 -3.36", "Cu -3.12 -1.51 -3.40"]}}, "lone_adatom": {"binding_against_the_free_atom_eV": {"r²SCAN+rVV10": 3.53, "RPBE": 2.97, "PBEsol": 4.15}, "in_r²SCAN+rVV10": {"each_atom's_nearest_in_the_slab_ang": ["Cu 2.50, Cu 2.50, Cu 2.50, Cu 2.50"], "heights_over_the_clean_slab's_highest_atom_but_H_ang": [1.73], "largest_move_of_a_slab_atom_but_H_ang": 0.07, "bader_charge_e": 0.26, "atoms'_Hirshfeld_moments_muB": [3.3], "moment_of_the_cell_muB": 4.0, "work_function_eV": 4.29}}, "free_atom's_unpaired_electrons": {"r²SCAN+rVV10": 6.0, "RPBE": 6.0, "PBEsol": 6.0}, "bulk_metal_cohesive_energy_eV": {"r²SCAN+rVV10": 8.35, "RPBE": 7.65, "PBEsol": 9.14}, "clean_slab_in_r²SCAN+rVV10": {"work_function_eV": 4.6}, "other_runs": "Those of the lone adatom, the clean slab and the other references are in this pair's record of two atoms, and each smaller cluster's in its own.", "notes_on_the_results": {"doubts": ["With 5 and 6 W a reacted structure lies lower in r²SCAN+rVV10, so the intact ones that the energies use are only metastable."]}, "run_times": ["search for a cluster's structures on the learned potential PET-MAD-S v1.6.0 (86 atoms): 451 s on 8 vCPUs (Intel Xeon).", "search for a cluster's structures on the learned potential PET-OMat-S v1.0.0 (86 atoms): 530 s on 8 vCPUs (AMD EPYC).", "r²SCAN+rVV10 points of a first look at a cluster (first steps chosen on PET-MAD-S v1.6.0, corrected to them), in the DFT code, 6 runs (86 atoms): 302 to 664 s each on 8 vCPUs (AMD EPYC).", "r²SCAN+rVV10 points of a first look at a cluster (first steps chosen on PET-OMat-S v1.0.0, corrected to them), in the DFT code, 9 runs (86 atoms): 284 to 779 s each on 8 vCPUs (AMD EPYC).", "r²SCAN+rVV10 points that relax a cluster (first steps chosen on PET-OMat-S v1.0.0, corrected to them), in the DFT code (86 atoms): 822 s on 8 vCPUs (AMD EPYC).", "r²SCAN+rVV10 points that relax a cluster (first steps chosen on PET-MAD-S v1.6.0, corrected to them), in the DFT code (86 atoms): 326 s on 8 vCPUs (AMD EPYC).", "r²SCAN+rVV10 points that relax a cluster, with the search for lower states (first steps chosen on PET-MAD-S v1.6.0, corrected to them), in the DFT code, 2 runs (86 atoms): 846 to 1,330 s each on 16 vCPUs (AMD EPYC).", "r²SCAN+rVV10 points that relax a cluster, with the search for lower states (first steps chosen on PET-OMat-S v1.0.0, corrected to them), in the DFT code (86 atoms): 886 s on 16 vCPUs (AMD EPYC).", "RPBE points that relax a cluster, with the search for lower states (first steps chosen on PET-MAD-S v1.6.0, corrected to them), in the DFT code (86 atoms): 873 s on 16 vCPUs (AMD EPYC).", "PBEsol points that relax a cluster, with the search for lower states (first steps chosen on PET-MAD-S v1.6.0, corrected to them), in the DFT code (86 atoms): 725 s on 16 vCPUs (AMD EPYC).", "r²SCAN+rVV10 single points of a cluster lifted off its slab, with the search for lower states, in the DFT code, 2 runs (6 atoms): 121 to 341 s each on 8 vCPUs (AMD EPYC).", "RPBE points that relax a cluster, with the search for lower states (first steps chosen on PET-OMat-S v1.0.0, corrected to them), in the DFT code (86 atoms): 637 s on 16 vCPUs (AMD EPYC).", "PBEsol points that relax a cluster, with the search for lower states (first steps chosen on PET-OMat-S v1.0.0, corrected to them), in the DFT code (86 atoms): 455 s on 16 vCPUs (AMD EPYC)."]}